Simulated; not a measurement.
{"material": "Pnnm OsAs₂(101) on P4₂/ncm AuI(001)", "family": "junctions of semiconductors and insulators", "design": {"substrate": "AuI", "film": "OsAs2", "fit": 1}, "method": "One abrupt interface between two stoichiometric slabs in vacuum, at 0 K, with the film strained to the substrate. Indices are on the axes of each space group's standard setting. Each crystal was relaxed beforehand in r²SCAN+rVV10 in VASP. The learned potential PET-MAD ranked its faces and endings, and with D3 chose the arrangement, and but for magnetic metals and some other magnets set the film's thinning and inner displacements and each slab's far face, which DFT holds as they are. r²SCAN+rVV10 in our DFT code (PAW, 480 eV, dipole correction) relaxed up to 6 Å on each side of the interface, and the same atoms of each slab alone, for up to three pairs of endings. The values are those of the pair with the highest work of separation less the cost of its two cuts, which is the potential's less what the bare slabs gain in DFT. Band edges are those of the unstrained bulk crystals in HSE06, plus any spin–orbit shift from r²SCAN in VASP, lined up by the atoms' potentials in each slab's middle, and followed to the interface along any field there.", "check_against_measurements": {"summary": "The valence offsets were compared with published measurements on 103 pairs, whatever face was measured, and the conduction offsets on 40, many of them derived from measured gaps. They were 0.91 and 0.93 eV off (root mean square). Half of the valence offsets were within 0.38 eV, but 19 missed by over 1 eV, and the worst by 3.9 eV. Sorted afterwards, those with a face that is said to be made neutral by a partly filled plane, or with a warning of a field, did no better than predicting no change, and those with a gap of over 6 eV were about 1.2 eV off. The work and the dipole are unchecked. About a fifth of the library was added after this comparison: most of its magnets, ordered alloys and semimetals, every crystal of over 24 atoms, and those with Pr, Nd or a noble gas.", "properties": {"valence offset": {"bar": "missed, with a mean error in a change of 0.92 eV, against a bar of 0.35 and 1.76 for predicting no change", "least_change_taken_as_resolved": "0.95 eV"}, "conduction offset": {"bar": "missed, with a mean error in a change of 0.70 eV, against a bar of 0.35 and 1.42 for predicting no change", "least_change_taken_as_resolved": "0.95 eV"}}}, "warnings": ["Nothing tests how far the two crystals would react in time, or whether this interface could be grown. Other faces, endings or oxygen contents can give very different values."], "caution": "Some of these results are doubtful; see the notes after them.", "substrate": {"formula": "AuI", "space_group": "P4_2/ncm", "lattice_lengths_A": [4.278, 4.278, 13.999], "face": "(001)", "cells_in_the_ending": 1, "outer_planes_before_relaxing": "I, Au₂ at 2.1 Å", "on_the_relaxed_bare_face": "each element's outermost atom lies at a depth of 0.0 Å for I and 2.2 Å for Au", "hse06_gap_eV": 2.1, "r2scan_rvv10_gap_without_spin_orbit_coupling_eV": 1.67, "spin_orbit_coupling_included": true, "bare_ionisation_energy_eV": 5.13, "bare_electron_affinity_eV": 3.03}, "film": {"formula": "OsAs2", "space_group": "Pnnm", "lattice_lengths_A": [5.411, 6.197, 3.027], "face": "(101)", "cells_in_the_ending": 1, "outer_planes_before_relaxing": "As₂, Os₂ at 0.5 Å, As₂ at 0.9 Å, As₂ at 2.6 Å", "on_the_relaxed_bare_face": "each element's outermost atom lies at a depth of 0.0 Å for As and 0.6 Å for Os", "note": "The lattice lengths are the unstrained crystal's, and the bare levels the strained film's.", "hse06_gap_eV": 1.25, "r2scan_rvv10_gap_without_spin_orbit_coupling_eV": 0.81, "spin_orbit_coupling_included": true, "bare_ionisation_energy_eV": 5.28, "bare_electron_affinity_eV": 4.03}, "fit": "1 cell of OsAs₂(101) on 2 of AuI(001), with [10-1] along [110], in 36.6 Å² and 78 atoms; the film is strained by −2.4% and −2.4% in the plane and +0.7% along its normal", "values": {"valence_offset_eV": 0.43, "conduction_offset_eV": -0.42, "work_of_separation_J_per_m2": 0.39, "shortest_distance_across_A": 3.14, "interface_dipole_eV": 0.57, "alignment": "straddling (type I), with the lower conduction edge in OsAs₂ and the higher valence edge in OsAs₂"}, "standard_errors": {}, "definitions": {"valence_offset_eV": "The film's valence edge less the substrate's.", "conduction_offset_eV": "The film's conduction edge less the substrate's.", "work_of_separation_J_per_m2": "The energy to part the interface into two relaxed slabs, with the film still strained.", "shortest_distance_across_A": "The shortest distance between an atom of the substrate and one of the film.", "interface_dipole_eV": "How far joining raises the film's levels against the substrate's, from where a common vacuum level puts them."}, "search": ["the learned potential PET-MAD, with D3's dispersion, relaxed 32 placings, and has a work of separation of 0.42 J/m² for this one", "AuI ends, before relaxing and in one cell of its face, in I, Au₂ at 2.1 Å", "OsAs₂ ends, before relaxing and in one cell of its face, in As₂, Os₂ at 0.5 Å, As₂ at 0.9 Å, As₂ at 2.6 Å"], "other_endings": [], "bonding": "shortest distance across 3.14 Å (Os–I, the film's atom first); contacts within 1.17 times their covalent radii and 0.7 Å of both atoms' shortest: Os–I 5.5 per nm² at 3.14 Å", "structure": {"cell_A": [[4.278, 4.278, 0.0], [-4.278, 4.278, 0.0], [0.0, 0.0, 56.0]], "symbols": "I Au Au I I Au Au I I Au Au I I Au Au I I Au Au I I Au Au I As As Os Os As As As As Os Os As As As As Os Os As As As As Os Os As As As As Os Os As As As As Os Os As As As As Os Os As As As As Os Os As As As As Os Os As As", "substrate_atoms": 24, "positions_from_the_learned_potential_A": [[0.0, 2.14, 6.59], [1.07, 1.07, 8.75], [-1.07, 7.49, 8.75], [-2.14, 4.28, 10.91], [0.0, 2.14, 13.62], [-1.07, 5.35, 15.77], [1.07, 3.21, 15.77], [-2.14, 4.28, 17.91], [-0.06, 2.17, 20.59], [1.1, 1.16, 22.71], [-0.95, 7.49, 22.71], [-1.85, 4.76, 24.92], [0.0, 6.42, 6.59], [1.07, 5.35, 8.75], [-1.07, 3.21, 8.75], [2.14, 4.28, 10.91], [0.0, 6.42, 13.62], [-1.07, 1.07, 15.77], [-3.21, 3.21, 15.77], [2.14, 4.28, 17.91], [0.06, 6.33, 20.58], [1.21, 5.36, 22.78], [-1.04, 3.32, 22.78], [2.65, 4.55, 24.93], [-1.63, 5.91, 49.41], [3.8, 4.75, 49.41], [1.74, 3.74, 48.84], [-2.64, 3.84, 48.84], [0.69, 5.91, 48.71], [-0.47, 2.8, 48.71], [-2.65, 4.87, 46.73], [2.77, 3.73, 46.73], [0.6, 2.72, 46.26], [0.61, 6.98, 46.27], [-0.39, 4.84, 45.84], [-1.54, 1.72, 45.84], [-3.69, 3.83, 44.09], [1.73, 2.7, 44.09], [-0.43, 1.67, 43.62], [-0.43, 5.95, 43.62], [-1.45, 3.79, 43.15], [1.69, 4.94, 43.16], [-0.43, 7.09, 41.43], [0.71, 1.68, 41.43], [2.83, 4.93, 40.96], [-1.45, 4.93, 40.96], [-2.47, 2.77, 40.49], [0.67, 3.92, 40.49], [-1.45, 6.07, 38.77], [-0.31, 0.66, 38.77], [1.81, 3.91, 38.3], [-2.47, 3.91, 38.3], [0.79, 6.03, 37.83], [-0.35, 2.9, 37.83], [-2.47, 5.05, 36.11], [2.95, 3.92, 36.11], [0.79, 2.89, 35.64], [0.79, 7.17, 35.64], [-0.23, 5.01, 35.17], [-1.37, 1.88, 35.17], [-3.49, 4.03, 33.45], [1.93, 2.9, 33.45], [-0.23, 1.87, 32.98], [-0.23, 6.15, 32.98], [-1.25, 3.99, 32.51], [1.89, 5.14, 32.51], [-0.25, 7.28, 30.78], [0.9, 1.86, 30.78], [3.03, 5.12, 30.31], [-1.26, 5.13, 30.31], [-2.28, 2.97, 29.85], [0.87, 4.11, 29.85], [-1.31, 6.26, 28.03], [-0.12, 0.8, 28.03], [1.94, 4.14, 27.7], [-2.24, 4.05, 27.7], [0.95, 6.26, 27.27], [-0.13, 3.06, 27.27]], "relaxed_positions_A": [[0.0, 2.14, 6.59], [1.07, 1.07, 8.75], [-1.07, 7.49, 8.75], [-2.14, 4.28, 10.91], [0.0, 2.14, 13.62], [-1.07, 5.35, 15.77], [1.07, 3.21, 15.77], [-2.14, 4.28, 17.91], [0.02, 2.26, 20.56], [1.25, 1.3, 22.67], [-0.82, 7.65, 22.67], [-1.81, 4.76, 24.86], [0.0, 6.42, 6.59], [1.07, 5.35, 8.75], [-1.07, 3.21, 8.75], [2.14, 4.28, 10.91], [0.0, 6.42, 13.62], [-1.07, 1.07, 15.77], [-3.21, 3.21, 15.77], [2.14, 4.28, 17.91], [0.14, 6.42, 20.56], [1.28, 5.44, 22.73], [-0.96, 3.4, 22.74], [2.63, 4.59, 24.86], [-1.7, 5.85, 49.55], [3.73, 4.69, 49.55], [1.66, 3.68, 48.98], [-2.72, 3.78, 48.98], [0.62, 5.85, 48.84], [-0.54, 2.73, 48.85], [-2.72, 4.81, 46.87], [2.7, 3.67, 46.87], [0.53, 2.65, 46.4], [0.54, 6.92, 46.4], [-0.46, 4.78, 45.97], [-1.62, 1.65, 45.97], [-3.76, 3.77, 44.23], [1.66, 2.64, 44.23], [-0.5, 1.61, 43.76], [-0.5, 5.89, 43.76], [-1.52, 3.73, 43.29], [1.62, 4.87, 43.29], [-0.51, 7.03, 41.57], [0.64, 1.62, 41.57], [2.76, 4.87, 41.1], [-1.52, 4.87, 41.1], [-2.54, 2.71, 40.63], [0.6, 3.85, 40.63], [-1.53, 6.01, 38.91], [-0.38, 0.6, 38.9], [1.74, 3.85, 38.44], [-2.54, 3.85, 38.44], [0.72, 5.97, 37.96], [-0.42, 2.83, 37.97], [-2.55, 4.99, 36.24], [2.88, 3.85, 36.24], [0.72, 2.83, 35.77], [0.72, 7.11, 35.77], [-0.3, 4.95, 35.3], [-1.44, 1.81, 35.31], [-3.57, 3.97, 33.58], [1.86, 2.83, 33.58], [-0.3, 1.81, 33.11], [-0.3, 6.09, 33.11], [-1.32, 3.93, 32.64], [1.82, 5.07, 32.64], [-0.3, 7.22, 30.92], [0.83, 1.81, 30.92], [2.97, 5.06, 30.45], [-1.33, 5.08, 30.45], [-2.34, 2.9, 29.99], [0.79, 4.05, 29.99], [-1.42, 6.15, 28.17], [-0.24, 0.69, 28.17], [1.82, 4.04, 27.84], [-2.35, 3.94, 27.84], [0.86, 6.15, 27.35], [-0.24, 2.97, 27.35]], "largest_force_eV_per_A": 0.06}, "notes_on_the_results": {"warnings": ["Alone, the slab of OsAs₂ has states deep in its gap, as a face that isn't fully reconstructed does. Its bare levels, the dipole and the work may therefore be far from a real surface's, and so may the line-up where the crystals hardly bond.", "The joined cell has next to no gap in r²SCAN, so the offsets depend on how the states there are filled."]}, "run_times": ["structure search with the learned potential PET-MAD and D3 (78 atoms): 147 s on 16 vCPUs (AMD EPYC).", "r²SCAN+rVV10 potentials and edges of a bulk crystal in our DFT code, 2 runs (6 to 8 atoms): 5 to 11 s each on 16 vCPUs (AMD EPYC, Intel Xeon).", "HSE06 band edges of a bulk crystal in our DFT code, 2 runs (6 to 8 atoms): 9 to 18 s each on 16 vCPUs (AMD EPYC).", "r²SCAN+rVV10 relaxation of a slab in our DFT code, 3 runs (24 to 78 atoms): 96 to 1,360 s each on 16 vCPUs (Intel Xeon).", "r²SCAN+rVV10 single point of a slab in our DFT code, 3 runs (24 to 78 atoms): 26 to 256 s each on 16 vCPUs (Intel Xeon)."]}